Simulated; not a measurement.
{"series": "One layer of a semiconductor on one of α-In₂Se₃", "what_changes": "the semiconductor, and with it the polar layer's strain", "about": "These values are gathered from the members' own records, and the series may have further members that aren't given here. A pair of members is compared in the methods that have both. The methods disagree on it if two put it in opposite orders, each by more than any stated margin, and it's otherwise too close to tell if one is within that margin. Signs are counted likewise. A percentage is null where the mean size is within the margin. Agreement between methods doesn't show that they're right.", "quantities": [{"quantity": "the change in energy as the polar layer's dipole turns towards the semiconductor, in meV/Å²", "methods_and_checks": ["Plane-wave PAW DFT in VASP, for free-standing layers with static nuclei, each in its method's own structure. Any values in HSE06 or the RPA are instead single points on the r²SCAN+rVV10 structures. Each layer's type of structure is assumed, and it may never have been made in that form. These junctions weren't checked against measurements."], "members": [{"r²SCAN+rVV10": 1.01, "rev-vdW-DF2": 1.67, "optB86b-vdW": 1.52, "HSE06-D3(BJ)": 1.63}, {"member": "GaS, with α-In₂Se₃ strained by +2.53%", "r²SCAN+rVV10": 0.48, "rev-vdW-DF2": 0.65, "optB86b-vdW": 0.57, "HSE06-D3(BJ)": 0.63}, {"member": "GaSe-type AlS, with α-In₂Se₃ strained by +1.98%", "r²SCAN+rVV10": 0.42, "rev-vdW-DF2": 0.58, "optB86b-vdW": 0.51, "HSE06-D3(BJ)": 0.57}, {"r²SCAN+rVV10": 1.26, "rev-vdW-DF2": 1.87, "optB86b-vdW": 1.72, "HSE06-D3(BJ)": 1.79}, {"member": "GaSe-type GaTe, with α-In₂Se₃ strained by +0.9%", "r²SCAN+rVV10": 1.42, "rev-vdW-DF2": 2.24, "optB86b-vdW": 2.08, "HSE06-D3(BJ)": 2.07}, {"member": "H-MoTe₂, with α-In₂Se₃ strained by +1.38%", "note": "In r²SCAN+rVV10, rev-vdW-DF2 and optB86b-vdW a gap is under 0.15 eV, or closed. So small a gap is rough, since the k-mesh and the smearing can move it by a few hundredths of an eV or more. Its own record lists a doubt.", "r²SCAN+rVV10": 1.26, "rev-vdW-DF2": 1.73, "optB86b-vdW": 1.61}, {"note": "In r²SCAN+rVV10, rev-vdW-DF2 and optB86b-vdW a gap is under 0.15 eV, or closed. So small a gap is rough, since the k-mesh and the smearing can move it by a few hundredths of an eV or more. Its own record lists a doubt.", "r²SCAN+rVV10": 1.45, "rev-vdW-DF2": 1.92, "optB86b-vdW": 1.8}, {"member": "InSe, with α-In₂Se₃ strained by −0.56%", "r²SCAN+rVV10": 0.71, "rev-vdW-DF2": 1.08, "optB86b-vdW": 0.96, "HSE06-D3(BJ)": 1.09}, {"r²SCAN+rVV10": 0.93, "rev-vdW-DF2": 1.26, "optB86b-vdW": 1.15, "HSE06-D3(BJ)": 1.33}, {"member": "PtS₂, with α-In₂Se₃ strained by +1.12%", "r²SCAN+rVV10": 0.61, "rev-vdW-DF2": 0.91, "optB86b-vdW": 0.83, "HSE06-D3(BJ)": 0.95}, {"note": "In rev-vdW-DF2 with spin–orbit coupling a gap is under 0.15 eV, or closed. So small a gap is rough, since the k-mesh and the smearing can move it by a few hundredths of an eV or more. Its own record lists a doubt.", "r²SCAN+rVV10": 0.97, "rev-vdW-DF2": 1.29, "optB86b-vdW": 1.17, "HSE06-D3(BJ)": 1.38}], "agreement": {"margin": 0.05, "all methods": {"on_each_member's_sign": {"agree": 11, "disagree": 0}, "on_each_pair's_order": {"agree": 50, "disagree": 0, "too_close_to_tell": 5}}, "rev-vdW-DF2 against r²SCAN+rVV10": {"on_each_member's_sign": {"agree": 11, "disagree": 0}, "on_each_pair's_order": {"agree": 50, "disagree": 0, "too_close_to_tell": 5}, "mean_difference": 0.425, "mean_absolute_difference_as_percent_of_the_mean_size": 44.5, "mean_absolute_difference_in_changes_between_members_as_percent_of_their_mean_size": 55.1}, "optB86b-vdW against r²SCAN+rVV10": {"on_each_member's_sign": {"agree": 11, "disagree": 0}, "on_each_pair's_order": {"agree": 51, "disagree": 0, "too_close_to_tell": 4}, "mean_difference": 0.309, "mean_absolute_difference_as_percent_of_the_mean_size": 32.3, "mean_absolute_difference_in_changes_between_members_as_percent_of_their_mean_size": 47.3}, "HSE06-D3(BJ) against r²SCAN+rVV10": {"on_each_member's_sign": {"agree": 9, "disagree": 0}, "on_each_pair's_order": {"agree": 34, "disagree": 0, "too_close_to_tell": 2}, "mean_difference": 0.403, "mean_absolute_difference_as_percent_of_the_mean_size": 46.5, "mean_absolute_difference_in_changes_between_members_as_percent_of_their_mean_size": 51.6}}}, {"quantity": "the change in the potential's step as the polar layer's dipole turns towards the semiconductor, in V", "methods_and_checks": ["Plane-wave PAW DFT in VASP, for free-standing layers with static nuclei, each in its method's own structure. Any values in HSE06 or the RPA are instead single points on the r²SCAN+rVV10 structures. Each layer's type of structure is assumed, and it may never have been made in that form. These junctions weren't checked against measurements."], "members": [{"r²SCAN+rVV10": 2.51, "rev-vdW-DF2": 2.085, "optB86b-vdW": 2.115, "HSE06-D3(BJ)": 2.609}, {"member": "GaS, with α-In₂Se₃ strained by +2.53%", "r²SCAN+rVV10": 2.555, "rev-vdW-DF2": 2.125, "optB86b-vdW": 2.158, "HSE06-D3(BJ)": 2.635}, {"member": "GaSe-type AlS, with α-In₂Se₃ strained by +1.98%", "r²SCAN+rVV10": 2.589, "rev-vdW-DF2": 2.187, "optB86b-vdW": 2.213, "HSE06-D3(BJ)": 2.672}, {"r²SCAN+rVV10": 2.44, "rev-vdW-DF2": 2.006, "optB86b-vdW": 2.036, "HSE06-D3(BJ)": 2.584}, {"member": "GaSe-type GaTe, with α-In₂Se₃ strained by +0.9%", "r²SCAN+rVV10": 2.429, "rev-vdW-DF2": 1.962, "optB86b-vdW": 1.995, "HSE06-D3(BJ)": 2.573}, {"member": "H-MoTe₂, with α-In₂Se₃ strained by +1.38%", "note": "In r²SCAN+rVV10, rev-vdW-DF2 and optB86b-vdW a gap is under 0.15 eV, or closed. So small a gap is rough, since the k-mesh and the smearing can move it by a few hundredths of an eV or more. Its own record lists a doubt.", "r²SCAN+rVV10": 2.312, "rev-vdW-DF2": 1.922, "optB86b-vdW": 1.948}, {"note": "In r²SCAN+rVV10, rev-vdW-DF2 and optB86b-vdW a gap is under 0.15 eV, or closed. So small a gap is rough, since the k-mesh and the smearing can move it by a few hundredths of an eV or more. Its own record lists a doubt.", "r²SCAN+rVV10": 2.215, "rev-vdW-DF2": 1.834, "optB86b-vdW": 1.857}, {"member": "InSe, with α-In₂Se₃ strained by −0.56%", "r²SCAN+rVV10": 2.643, "rev-vdW-DF2": 2.176, "optB86b-vdW": 2.211, "HSE06-D3(BJ)": 2.746}, {"r²SCAN+rVV10": 2.416, "rev-vdW-DF2": 2.052, "optB86b-vdW": 2.078, "HSE06-D3(BJ)": 2.535}, {"member": "PtS₂, with α-In₂Se₃ strained by +1.12%", "r²SCAN+rVV10": 2.617, "rev-vdW-DF2": 2.193, "optB86b-vdW": 2.215, "HSE06-D3(BJ)": 2.709}, {"note": "In rev-vdW-DF2 with spin–orbit coupling a gap is under 0.15 eV, or closed. So small a gap is rough, since the k-mesh and the smearing can move it by a few hundredths of an eV or more. Its own record lists a doubt.", "r²SCAN+rVV10": 2.371, "rev-vdW-DF2": 2.003, "optB86b-vdW": 2.027, "HSE06-D3(BJ)": 2.493}], "agreement": {"margin": 0.01, "all methods": {"on_each_member's_sign": {"agree": 11, "disagree": 0}, "on_each_pair's_order": {"agree": 48, "disagree": 5, "too_close_to_tell": 2}}, "rev-vdW-DF2 against r²SCAN+rVV10": {"on_each_member's_sign": {"agree": 11, "disagree": 0}, "on_each_pair's_order": {"agree": 48, "disagree": 5, "too_close_to_tell": 2}, "mean_difference": -0.414, "mean_absolute_difference_as_percent_of_the_mean_size": 16.8, "mean_absolute_difference_in_changes_between_members_as_percent_of_their_mean_size": 26.8}, "optB86b-vdW against r²SCAN+rVV10": {"on_each_member's_sign": {"agree": 11, "disagree": 0}, "on_each_pair's_order": {"agree": 48, "disagree": 3, "too_close_to_tell": 4}, "mean_difference": -0.386, "mean_absolute_difference_as_percent_of_the_mean_size": 15.7, "mean_absolute_difference_in_changes_between_members_as_percent_of_their_mean_size": 24.4}, "HSE06-D3(BJ) against r²SCAN+rVV10": {"on_each_member's_sign": {"agree": 9, "disagree": 0}, "on_each_pair's_order": {"agree": 36, "disagree": 0}, "mean_difference": 0.11, "mean_absolute_difference_as_percent_of_the_mean_size": 4.4, "mean_absolute_difference_in_changes_between_members_as_percent_of_their_mean_size": 24.4}}}, {"quantity": "the rise of the mean electrostatic potential at the semiconductor's atoms against the polar layer's as the polar layer's dipole turns towards the semiconductor, in V", "methods_and_checks": ["Plane-wave PAW DFT in VASP, for free-standing layers with static nuclei, each in its method's own structure. Any values in HSE06 or the RPA are instead single points on the r²SCAN+rVV10 structures. Each layer's type of structure is assumed, and it may never have been made in that form. These junctions weren't checked against measurements."], "members": [{"r²SCAN+rVV10": 1.208, "rev-vdW-DF2": 0.979, "optB86b-vdW": 0.996, "HSE06": 1.269}, {"member": "GaS, with α-In₂Se₃ strained by +2.53%", "r²SCAN+rVV10": 1.252, "rev-vdW-DF2": 1.021, "rev-vdW-DF2 with spin–orbit coupling": 1.017, "optB86b-vdW": 1.041, "HSE06": 1.3}, {"member": "GaSe-type AlS, with α-In₂Se₃ strained by +1.98%", "r²SCAN+rVV10": 1.272, "rev-vdW-DF2": 1.06, "rev-vdW-DF2 with spin–orbit coupling": 1.056, "optB86b-vdW": 1.075, "HSE06": 1.322}, {"r²SCAN+rVV10": 1.138, "rev-vdW-DF2": 0.907, "rev-vdW-DF2 with spin–orbit coupling": 0.885, "optB86b-vdW": 0.924, "HSE06": 1.233}, {"member": "GaSe-type GaTe, with α-In₂Se₃ strained by +0.9%", "r²SCAN+rVV10": 1.126, "rev-vdW-DF2": 0.876, "rev-vdW-DF2 with spin–orbit coupling": 0.844, "optB86b-vdW": 0.895, "HSE06": 1.222}, {"member": "H-MoTe₂, with α-In₂Se₃ strained by +1.38%", "note": "In r²SCAN+rVV10, rev-vdW-DF2 and optB86b-vdW a gap is under 0.15 eV, or closed. So small a gap is rough, since the k-mesh and the smearing can move it by a few hundredths of an eV or more. Its own record lists a doubt.", "r²SCAN+rVV10": 1.015, "rev-vdW-DF2": 0.814, "optB86b-vdW": 0.829}, {"note": "In r²SCAN+rVV10, rev-vdW-DF2 and optB86b-vdW a gap is under 0.15 eV, or closed. So small a gap is rough, since the k-mesh and the smearing can move it by a few hundredths of an eV or more. Its own record lists a doubt.", "r²SCAN+rVV10": 0.932, "rev-vdW-DF2": 0.74, "optB86b-vdW": 0.753}, {"member": "InSe, with α-In₂Se₃ strained by −0.56%", "r²SCAN+rVV10": 1.286, "rev-vdW-DF2": 1.032, "rev-vdW-DF2 with spin–orbit coupling": 1.022, "optB86b-vdW": 1.053, "HSE06": 1.346}, {"r²SCAN+rVV10": 1.158, "rev-vdW-DF2": 0.97, "rev-vdW-DF2 with spin–orbit coupling": 0.967, "optB86b-vdW": 0.984, "HSE06": 1.235}, {"member": "PtS₂, with α-In₂Se₃ strained by +1.12%", "r²SCAN+rVV10": 1.284, "rev-vdW-DF2": 1.06, "rev-vdW-DF2 with spin–orbit coupling": 1.054, "optB86b-vdW": 1.072, "HSE06": 1.341}, {"note": "In rev-vdW-DF2 with spin–orbit coupling a gap is under 0.15 eV, or closed. So small a gap is rough, since the k-mesh and the smearing can move it by a few hundredths of an eV or more. Its own record lists a doubt.", "r²SCAN+rVV10": 1.118, "rev-vdW-DF2": 0.929, "rev-vdW-DF2 with spin–orbit coupling": 0.925, "optB86b-vdW": 0.943, "HSE06": 1.199}], "agreement": {"margin": 0.01, "all methods": {"on_each_member's_sign": {"agree": 11, "disagree": 0}, "on_each_pair's_order": {"agree": 47, "disagree": 3, "too_close_to_tell": 5}}, "rev-vdW-DF2 against r²SCAN+rVV10": {"on_each_member's_sign": {"agree": 11, "disagree": 0}, "on_each_pair's_order": {"agree": 49, "disagree": 2, "too_close_to_tell": 4}, "mean_difference": -0.218, "mean_absolute_difference_as_percent_of_the_mean_size": 18.8, "mean_absolute_difference_in_changes_between_members_as_percent_of_their_mean_size": 21.2}, "optB86b-vdW against r²SCAN+rVV10": {"on_each_member's_sign": {"agree": 11, "disagree": 0}, "on_each_pair's_order": {"agree": 50, "disagree": 2, "too_close_to_tell": 3}, "mean_difference": -0.202, "mean_absolute_difference_as_percent_of_the_mean_size": 17.4, "mean_absolute_difference_in_changes_between_members_as_percent_of_their_mean_size": 19.0}, "HSE06 against r²SCAN+rVV10": {"on_each_member's_sign": {"agree": 9, "disagree": 0}, "on_each_pair's_order": {"agree": 33, "disagree": 0, "too_close_to_tell": 3}, "mean_difference": 0.0694, "mean_absolute_difference_as_percent_of_the_mean_size": 5.8, "mean_absolute_difference_in_changes_between_members_as_percent_of_their_mean_size": 26.0}, "rev-vdW-DF2 with spin–orbit coupling against r²SCAN+rVV10": {"on_each_member's_sign": {"agree": 8, "disagree": 0}, "on_each_pair's_order": {"agree": 22, "disagree": 2, "too_close_to_tell": 4}, "mean_difference": -0.233, "mean_absolute_difference_as_percent_of_the_mean_size": 19.3, "mean_absolute_difference_in_changes_between_members_as_percent_of_their_mean_size": 45.0}}}, {"quantity": "the rise of the semiconductor's conduction edge against the polar layer's as the polar layer's dipole turns towards the semiconductor, in eV", "methods_and_checks": ["Plane-wave PAW DFT in VASP, for free-standing layers with static nuclei, each in its method's own structure. Any values in HSE06 or the RPA are instead single points on the r²SCAN+rVV10 structures. Each layer's type of structure is assumed, and it may never have been made in that form. These junctions weren't checked against measurements."], "members": [{"r²SCAN+rVV10": -1.323, "HSE06": -1.419}, {"member": "GaS, with α-In₂Se₃ strained by +2.53%", "r²SCAN+rVV10": -1.275, "rev-vdW-DF2 with spin–orbit coupling": -1.014, "HSE06": -1.289}, {"member": "GaSe-type AlS, with α-In₂Se₃ strained by +1.98%", "r²SCAN+rVV10": -1.233, "rev-vdW-DF2": -1.037, "rev-vdW-DF2 with spin–orbit coupling": -1.033, "optB86b-vdW": -1.056, "HSE06": -1.319}, {"rev-vdW-DF2 with spin–orbit coupling": -0.883}, {"member": "GaSe-type GaTe, with α-In₂Se₃ strained by +0.9%", "r²SCAN+rVV10": -1.204, "HSE06": -1.347}, {"member": "H-MoTe₂, with α-In₂Se₃ strained by +1.38%", "note": "In r²SCAN+rVV10, rev-vdW-DF2 and optB86b-vdW a gap is under 0.15 eV, or closed. So small a gap is rough, since the k-mesh and the smearing can move it by a few hundredths of an eV or more. Its own record lists a doubt.", "r²SCAN+rVV10": -0.991, "optB86b-vdW": -0.847}, {"note": "In r²SCAN+rVV10, rev-vdW-DF2 and optB86b-vdW a gap is under 0.15 eV, or closed. So small a gap is rough, since the k-mesh and the smearing can move it by a few hundredths of an eV or more. Its own record lists a doubt.", "r²SCAN+rVV10": -0.898, "rev-vdW-DF2": -0.732, "optB86b-vdW": -0.747}, {"r²SCAN+rVV10": -1.126, "rev-vdW-DF2": -0.968, "rev-vdW-DF2 with spin–orbit coupling": -0.963, "optB86b-vdW": -0.981, "HSE06": -1.253}, {"note": "In rev-vdW-DF2 with spin–orbit coupling a gap is under 0.15 eV, or closed. So small a gap is rough, since the k-mesh and the smearing can move it by a few hundredths of an eV or more. Its own record lists a doubt.", "r²SCAN+rVV10": -1.067, "rev-vdW-DF2": -0.905, "rev-vdW-DF2 with spin–orbit coupling": -0.927, "optB86b-vdW": -0.919, "HSE06": -1.207}], "agreement": {"margin": 0.02, "all methods": {"on_each_member's_sign": {"agree": 8, "disagree": 0}, "on_each_pair's_order": {"agree": 19, "disagree": 3}}, "HSE06 against r²SCAN+rVV10": {"on_each_member's_sign": {"agree": 6, "disagree": 0}, "on_each_pair's_order": {"agree": 12, "disagree": 3}, "mean_difference": -0.101, "mean_absolute_difference_as_percent_of_the_mean_size": 8.4, "mean_absolute_difference_in_changes_between_members_as_percent_of_their_mean_size": 47.7}, "rev-vdW-DF2 with spin–orbit coupling against r²SCAN+rVV10": {"on_each_member's_sign": {"agree": 4, "disagree": 0}, "on_each_pair's_order": {"agree": 5, "disagree": 0, "too_close_to_tell": 1}, "mean_difference": 0.191, "mean_absolute_difference_as_percent_of_the_mean_size": 16.3, "mean_absolute_difference_in_changes_between_members_as_percent_of_their_mean_size": 54.7}, "optB86b-vdW against r²SCAN+rVV10": {"on_each_member's_sign": {"agree": 5, "disagree": 0}, "on_each_pair's_order": {"agree": 10, "disagree": 0}, "mean_difference": 0.153, "mean_absolute_difference_as_percent_of_the_mean_size": 14.4, "mean_absolute_difference_in_changes_between_members_as_percent_of_their_mean_size": 8.9}, "rev-vdW-DF2 against r²SCAN+rVV10": {"on_each_member's_sign": {"agree": 4, "disagree": 0}, "on_each_pair's_order": {"agree": 6, "disagree": 0}, "mean_difference": 0.171, "mean_absolute_difference_as_percent_of_the_mean_size": 15.8, "mean_absolute_difference_in_changes_between_members_as_percent_of_their_mean_size": 11.1}}}, {"quantity": "the gap with the dipole towards the semiconductor, in eV", "methods_and_checks": ["Plane-wave PAW DFT in VASP, for free-standing layers with static nuclei, each in its method's own structure. Any values in HSE06 or the RPA are instead single points on the r²SCAN+rVV10 structures. Each layer's type of structure is assumed, and it may never have been made in that form. These junctions weren't checked against measurements."], "members": [{"r²SCAN+rVV10": 0.52, "HSE06": 0.777}, {"member": "GaS, with α-In₂Se₃ strained by +2.53%", "r²SCAN+rVV10": 1.103, "rev-vdW-DF2": 0.681, "rev-vdW-DF2 with spin–orbit coupling": 0.669, "optB86b-vdW": 0.72, "HSE06": 1.471}, {"member": "GaSe-type AlS, with α-In₂Se₃ strained by +1.98%", "r²SCAN+rVV10": 1.147, "rev-vdW-DF2": 0.749, "rev-vdW-DF2 with spin–orbit coupling": 0.74, "optB86b-vdW": 0.781, "HSE06": 1.517}, {"r²SCAN+rVV10": 1.285, "rev-vdW-DF2": 0.915, "rev-vdW-DF2 with spin–orbit coupling": 0.898, "optB86b-vdW": 0.942, "HSE06": 1.641}, {"member": "GaSe-type GaTe, with α-In₂Se₃ strained by +0.9%", "r²SCAN+rVV10": 1.26, "rev-vdW-DF2": 0.82, "rev-vdW-DF2 with spin–orbit coupling": 0.811, "optB86b-vdW": 0.861, "HSE06": 1.618}, {"member": "H-MoTe₂, with α-In₂Se₃ strained by +1.38%", "note": "In r²SCAN+rVV10, rev-vdW-DF2 and optB86b-vdW a gap is under 0.15 eV, or closed. So small a gap is rough, since the k-mesh and the smearing can move it by a few hundredths of an eV or more. Its own record lists a doubt.", "r²SCAN+rVV10": 0.92, "rev-vdW-DF2": 0.742, "rev-vdW-DF2 with spin–orbit coupling": 0.624, "optB86b-vdW": 0.76, "HSE06": 1.209}, {"note": "In r²SCAN+rVV10, rev-vdW-DF2 and optB86b-vdW a gap is under 0.15 eV, or closed. So small a gap is rough, since the k-mesh and the smearing can move it by a few hundredths of an eV or more. Its own record lists a doubt.", "r²SCAN+rVV10": 0.738, "rev-vdW-DF2": 0.573, "optB86b-vdW": 0.588, "HSE06": 1.005}, {"member": "InSe, with α-In₂Se₃ strained by −0.56%", "r²SCAN+rVV10": 0.905, "rev-vdW-DF2": 0.417, "optB86b-vdW": 0.458, "HSE06": 1.251}, {"r²SCAN+rVV10": 1.081, "rev-vdW-DF2": 0.779, "rev-vdW-DF2 with spin–orbit coupling": 0.765, "optB86b-vdW": 0.801, "HSE06": 1.435}, {"member": "PtS₂, with α-In₂Se₃ strained by +1.12%", "r²SCAN+rVV10": 0.883, "rev-vdW-DF2": 0.708, "rev-vdW-DF2 with spin–orbit coupling": 0.694, "optB86b-vdW": 0.721, "HSE06": 1.32}, {"note": "In rev-vdW-DF2 with spin–orbit coupling a gap is under 0.15 eV, or closed. So small a gap is rough, since the k-mesh and the smearing can move it by a few hundredths of an eV or more. Its own record lists a doubt.", "r²SCAN+rVV10": 1.075, "rev-vdW-DF2": 0.766, "rev-vdW-DF2 with spin–orbit coupling": 0.751, "optB86b-vdW": 0.788, "HSE06": 1.429}]}, {"quantity": "the gap with the dipole away from the semiconductor, in eV", "methods_and_checks": ["Plane-wave PAW DFT in VASP, for free-standing layers with static nuclei, each in its method's own structure. Any values in HSE06 or the RPA are instead single points on the r²SCAN+rVV10 structures. Each layer's type of structure is assumed, and it may never have been made in that form. These junctions weren't checked against measurements."], "members": [{"r²SCAN+rVV10": 0.644, "rev-vdW-DF2": 0.407, "optB86b-vdW": 0.434, "HSE06": 0.883}, {"member": "GaS, with α-In₂Se₃ strained by +2.53%", "r²SCAN+rVV10": 0.783, "rev-vdW-DF2": 0.542, "rev-vdW-DF2 with spin–orbit coupling": 0.525, "optB86b-vdW": 0.581, "HSE06": 1.166}, {"member": "GaSe-type AlS, with α-In₂Se₃ strained by +1.98%", "r²SCAN+rVV10": 0.764, "rev-vdW-DF2": 0.585, "rev-vdW-DF2 with spin–orbit coupling": 0.586, "optB86b-vdW": 0.617, "HSE06": 1.168}, {"r²SCAN+rVV10": 0.303, "HSE06": 0.509}, {"member": "GaSe-type GaTe, with α-In₂Se₃ strained by +0.9%", "r²SCAN+rVV10": 0.296, "HSE06": 0.477}, {"member": "H-MoTe₂, with α-In₂Se₃ strained by +1.38%", "note": "In r²SCAN+rVV10, rev-vdW-DF2 and optB86b-vdW a gap is under 0.15 eV, or closed. So small a gap is rough, since the k-mesh and the smearing can move it by a few hundredths of an eV or more. Its own record lists a doubt.", "r²SCAN+rVV10": -0.068, "rev-vdW-DF2": -0.068}, {"note": "In r²SCAN+rVV10, rev-vdW-DF2 and optB86b-vdW a gap is under 0.15 eV, or closed. So small a gap is rough, since the k-mesh and the smearing can move it by a few hundredths of an eV or more. Its own record lists a doubt.", "r²SCAN+rVV10": -0.158, "rev-vdW-DF2": -0.155, "optB86b-vdW": -0.155}, {"member": "InSe, with α-In₂Se₃ strained by −0.56%", "r²SCAN+rVV10": 0.797, "rev-vdW-DF2": 0.464, "rev-vdW-DF2 with spin–orbit coupling": 0.456, "optB86b-vdW": 0.512, "HSE06": 1.097}, {"r²SCAN+rVV10": 0.45, "rev-vdW-DF2": 0.402, "optB86b-vdW": 0.412, "HSE06": 0.73}, {"member": "PtS₂, with α-In₂Se₃ strained by +1.12%", "r²SCAN+rVV10": 0.936, "rev-vdW-DF2": 0.583, "rev-vdW-DF2 with spin–orbit coupling": 0.545, "optB86b-vdW": 0.608, "HSE06": 1.394}, {"note": "In rev-vdW-DF2 with spin–orbit coupling a gap is under 0.15 eV, or closed. So small a gap is rough, since the k-mesh and the smearing can move it by a few hundredths of an eV or more. Its own record lists a doubt.", "r²SCAN+rVV10": 0.346, "HSE06": 0.538}]}, {"quantity": "the rise of the semiconductor's valence edge against the polar layer's as the polar layer's dipole turns towards the semiconductor, in eV", "methods_and_checks": ["Plane-wave PAW DFT in VASP, for free-standing layers with static nuclei, each in its method's own structure. Any values in HSE06 or the RPA are instead single points on the r²SCAN+rVV10 structures. Each layer's type of structure is assumed, and it may never have been made in that form. These junctions weren't checked against measurements."], "members": [{"member": "GaSe-type GaTe, with α-In₂Se₃ strained by +0.9%", "HSE06": -1.252}, {"member": "H-MoTe₂, with α-In₂Se₃ strained by +1.38%", "note": "In r²SCAN+rVV10, rev-vdW-DF2 and optB86b-vdW a gap is under 0.15 eV, or closed. So small a gap is rough, since the k-mesh and the smearing can move it by a few hundredths of an eV or more. Its own record lists a doubt.", "r²SCAN+rVV10": -1.056}, {"note": "In r²SCAN+rVV10, rev-vdW-DF2 and optB86b-vdW a gap is under 0.15 eV, or closed. So small a gap is rough, since the k-mesh and the smearing can move it by a few hundredths of an eV or more. Its own record lists a doubt.", "rev-vdW-DF2": -0.772, "optB86b-vdW": -0.783}]}]}